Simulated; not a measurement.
{"formula": "SrAl2Cm2O7", "space_group": "I4/mmm", "property": "orbital make-up of the electronic states", "method": {"name": "r²SCAN, with Löwdin's projections of the states", "program": "our DFT code", "known_error": "In our tests on 61 crystals, our DFT code and VASP agreed within 0.05 eV on a centre and 1 point on a share nine times in ten, but another choice of orbitals often changes a share by 10 to 60% of itself, and typically moves a centre by 0.1 eV, or by 0.3 for an early metal's d and 0.7 for a metal's p."}, "notes": ["Our DFT code projects the states on free atoms' orbitals, made orthogonal by Löwdin's method, and our own script averages over energy, so counts and shares are approximate.", "A shell's centre is the mean energy of the middle 80% of its filled states, over all its element's atoms, and its marks are the means around their 10% and 90% points. Its count includes its share of the bonds, so a formally empty shell has one too.", "What a shell has below the lowest energy that is counted, as in the 2s bands of N, O and F, is left out, so its count can be short.", "Energies are from the valence-band top, and states are counted down to −12 eV. A shell may have gaps between its marks, so its centre is a mean and needn't be a level. Weight in a distant band can pull a mark far out, and the centre too.", "In reality the 5f states of Cm are much changed by spin–orbit coupling and by correlation, which are left out, so their figures are only a rough guide.", "The shares of the highest filled and the lowest empty state are means over any states that are degenerate with them. Those within 0.3 eV can differ, since a flatter band nearby can outweigh that state.", "The rest of the states lies in shells that aren't named, such as most elements' outer s, or in no orbital, as between the atoms. Most metals' empty p shells aren't projected on, so their neighbours' counts and shares take in part of that weight.", "The empty d shell of Sr is projected on for the shares, and not for the counts.", "The d shells of Sr and Cm are wide enough to take in part of the neighbours' states, so their weight in the filled states can be too high.", "The remaining notes are on the crystal's structure and ground state.", "Nearly all the compounds of Cm from which the hull is built are copies of like elements' compounds, so a missing competing phase is likelier than usual.", "The gap in r²SCAN is typically 20 to 30% too narrow, by our tests.", "With spin–orbit coupling a gap in r²SCAN is usually too narrow, so it needn't be nearer the real one than the gap without.", "r²SCAN can choose the wrong magnetic order, or give one to a crystal that really has none."], "values": {"filled_shells": {"Al 3p": {"electrons_per_atom": 0.7, "centre_eV": -4.49, "lower_mark_eV": -6.0, "upper_mark_eV": -2.6}, "Cm 6d": {"electrons_per_atom": 1.2, "centre_eV": -3.13, "lower_mark_eV": -5.2, "upper_mark_eV": -1.2}, "Cm 5f": {"electrons_per_atom": 7.1, "centre_eV": -1.05, "lower_mark_eV": -2.3, "upper_mark_eV": -0.4}, "O 2p": {"electrons_per_atom": 5.1, "centre_eV": -2.8, "lower_mark_eV": -5.2, "upper_mark_eV": -0.9}}, "shares_within_0.3_eV_of_the_valence_band_top_percent": {"Cm 5f": 53, "O 2p": 43, "Cm 6d": 2, "the rest": 1}, "shares_within_0.3_eV_of_the_conduction_band_bottom_percent": {"Cm 5f": 52, "Cm 6d": 36, "O 2p": 6, "Sr 4d": 1, "the rest": 3}, "shares_of_the_highest_filled_state_percent": {"Cm 5f": 53, "O 2p": 45, "Cm 6d": 2, "the rest": 1}, "shares_of_the_lowest_empty_state_percent": {"Cm 6d": 46, "Cm 5f": 39, "O 2p": 7, "Sr 4d": 4, "the rest": 4}}, "structure": {"cell": {"a": 3.726, "c": 20.005}, "sites": [["Sr", "2a", 0, 0, 0], ["Al", "4e", 0, 0, 0.4071], ["Cm", "4e", 0, 0, 0.1812], ["O", "2b", 0, 0, 0.5], ["O", "4e", 0, 0, 0.2985], ["O", "8g", 0, 0.5, 0.1021]], "relaxed_in": "r²SCAN", "starting_structure": "a guess, made by putting other elements into another crystal's structure, with its cell estimated from like compounds, by learned potentials and a fit to DFT's volumes"}, "ground_state": {"method": "r²SCAN", "program": "our DFT code", "energy_above_hull_meV_per_atom": 0, "magnetic_order": "antiferromagnetic"}, "run_times": {"this_property": ["Our DFT code, r²SCAN single point with density of states, 2 runs (24 atoms, 5×5×5 k-mesh, 11×11×11 k-mesh for the density of states, spin-polarised): 90 to 95 s each on 16 vCPUs (Intel Xeon).", "Of these, the runs added for the analysis of the shells (methods run: r²SCAN) used 24 vCPU-minutes.", "Of these, the runs added for the analysis of the band edges (methods run: r²SCAN) used 25 vCPU-minutes.", "A calculation may also rest on runs that weren't added for it."]}}